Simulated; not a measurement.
{"formula": "Y3Ga5ZrO14", "space_group": "P321", "property": "Raman spectrum", "method": {"name": "harmonic modes at Γ, from force constants, Born charges and Raman tensors by perturbation theory in r²SCAN, with Placzek's formula for a powder's areas at 532 nm and 300 K, off resonance", "program": "The DFT code, with our own scripts for the modes, their symmetries and their areas", "known_error": "In our tests on 40 insulators, half of 110 measured Raman lines were met within 1.4%, and nine in ten within 7%; none of those crystals had an imaginary mode at Γ."}, "notes": ["Strongest means of largest area. Widths aren't calculated, and a narrow line may stand taller.", "Only a few kinds of bond are examined in naming a mode's motion, so it may also stretch others.", "Polar modes are given at their transverse frequencies, with only the Raman area that is scattered within about 15 cm⁻¹ of those. Their longitudinal and oblique waves scatter at other frequencies, and are left out of the lines, the total and the shares.", "Stability away from Γ wasn't calculated.", "The remaining notes are on the crystal's structure and ground state.", "The gap in r²SCAN is typically 20 to 30% too narrow, by our tests."], "caution": "Some of these results are doubtful; see the notes after them.", "values": {"lines_allowed_by_symmetry": 32, "strongest_line_cm-1": null, "strongest_line_percent_of_area": null, "strongest_line_efficiency_1e-9_per_cm_per_sr": null, "total_efficiency_1e-9_per_cm_per_sr": null, "lines": [{"frequency_cm-1": 66, "symmetry": "E", "area_percent_of_strongest": null, "kinetic_energy_and_motion": "Y 77%, O 16%"}, {"frequency_cm-1": 85, "symmetry": "E", "area_percent_of_strongest": null, "kinetic_energy_and_motion": "Ga 63%, O 20%"}, {"frequency_cm-1": 118, "symmetry": "E", "area_percent_of_strongest": null, "kinetic_energy_and_motion": "O 37%, Ga 30%, Y 24%"}, {"frequency_cm-1": 128, "symmetry": "E", "area_percent_of_strongest": null, "kinetic_energy_and_motion": "Ga 39%, Y 35%, O 26%"}, {"frequency_cm-1": 154, "symmetry": "A1", "area_percent_of_strongest": null, "kinetic_energy_and_motion": "Y 60%, Ga 30%"}, {"frequency_cm-1": 175, "symmetry": "E", "area_percent_of_strongest": null, "kinetic_energy_and_motion": "O 46%, Ga 32%"}, {"frequency_cm-1": 178, "symmetry": "A1", "area_percent_of_strongest": null, "kinetic_energy_and_motion": "Ga 68%, O 29%"}, {"frequency_cm-1": 195, "symmetry": "E", "area_percent_of_strongest": null, "kinetic_energy_and_motion": "O 53%, Y 22%, Ga 20%"}, {"frequency_cm-1": 219, "symmetry": "E", "area_percent_of_strongest": null, "kinetic_energy_and_motion": "Y 34%, Ga 30%, O 28%"}, {"frequency_cm-1": 226, "symmetry": "A1", "area_percent_of_strongest": null, "kinetic_energy_and_motion": "Ga 38%, O 33%, Y 29%"}, {"frequency_cm-1": 237, "symmetry": "E", "area_percent_of_strongest": null, "kinetic_energy_and_motion": "O 51%, Ga 22%, Y 22%"}, {"frequency_cm-1": 244, "symmetry": "E", "area_percent_of_strongest": null, "kinetic_energy_and_motion": "Ga 46%, O 46%"}, {"frequency_cm-1": 269, "symmetry": "E", "area_percent_of_strongest": null, "kinetic_energy_and_motion": "Ga 55%, O 26%"}, {"frequency_cm-1": 279, "symmetry": "A1", "area_percent_of_strongest": null, "kinetic_energy_and_motion": "O 84%"}, {"frequency_cm-1": 293, "symmetry": "E", "area_percent_of_strongest": null, "kinetic_energy_and_motion": "O 62%, Ga 28%"}, {"frequency_cm-1": 328, "symmetry": "E", "area_percent_of_strongest": null, "kinetic_energy_and_motion": "O 73%"}, {"frequency_cm-1": 343, "symmetry": "E", "area_percent_of_strongest": null, "kinetic_energy_and_motion": "O 88%"}, {"frequency_cm-1": 352, "symmetry": "E", "area_percent_of_strongest": null, "kinetic_energy_and_motion": "O 84%"}, {"frequency_cm-1": 373, "symmetry": "A1", "area_percent_of_strongest": null, "kinetic_energy_and_motion": "O 77%, Ga 20%"}, {"frequency_cm-1": 444, "symmetry": "E", "area_percent_of_strongest": null, "kinetic_energy_and_motion": "O 95%"}, {"frequency_cm-1": 504, "symmetry": "E", "area_percent_of_strongest": null, "kinetic_energy_and_motion": "O 83%"}, {"frequency_cm-1": 538, "symmetry": "E", "area_percent_of_strongest": null, "kinetic_energy_and_motion": "O 87%; stretches Ga–O"}, {"frequency_cm-1": 552, "symmetry": "A1", "area_percent_of_strongest": null, "kinetic_energy_and_motion": "O 84%, Ga 15%; stretches Ga–O"}, {"frequency_cm-1": 570, "symmetry": "E", "area_percent_of_strongest": null, "kinetic_energy_and_motion": "O 89%; stretches Ga–O"}, {"frequency_cm-1": 585, "symmetry": "E", "area_percent_of_strongest": null, "kinetic_energy_and_motion": "O 91%; stretches Ga–O"}, {"frequency_cm-1": 599, "symmetry": "A1", "area_percent_of_strongest": null, "kinetic_energy_and_motion": "O 97%"}, {"frequency_cm-1": 634, "symmetry": "E", "area_percent_of_strongest": null, "kinetic_energy_and_motion": "O 91%; stretches Ga–O"}, {"frequency_cm-1": 663, "symmetry": "A1", "area_percent_of_strongest": null, "kinetic_energy_and_motion": "O 94%; stretches Ga–O"}, {"frequency_cm-1": 672, "symmetry": "E", "area_percent_of_strongest": null, "kinetic_energy_and_motion": "O 90%; stretches Ga–O"}, {"frequency_cm-1": 695, "symmetry": "A1", "area_percent_of_strongest": null, "kinetic_energy_and_motion": "O 98%; stretches Ga–O"}, {"frequency_cm-1": 712, "symmetry": "E", "area_percent_of_strongest": null, "kinetic_energy_and_motion": "O 94%; stretches Ga–O"}, {"frequency_cm-1": 753, "symmetry": "A1", "area_percent_of_strongest": null, "kinetic_energy_and_motion": "O 94%; stretches Ga–O"}], "optical_modes_by_where_symmetry_allows_them": {"Raman": "10A1", "infrared": "12A2", "Raman and infrared": "22E"}, "mean_electronic_permittivity": 3.8}, "structure": {"cell": {"a": 8.015, "c": 5.097}, "sites": [["Y", "3e", 0.4256, 0, 0], ["Ga", "2d", "1/3", "2/3", 0.4641], ["Ga", "3f", 0.7533, 0, 0.5], ["Zr", "1a", 0, 0, 0], ["O", "2d", "1/3", "2/3", 0.8182], ["O", "6g", 0.072, 0.2333, 0.7507], ["O", "6g", 0.1338, 0.6718, 0.2873]], "relaxed_in": "r²SCAN", "starting_structure": "a guess, made by putting other elements into another crystal's structure, and relaxing or resizing it with learned potentials"}, "ground_state": {"method": "r²SCAN", "program": "dft", "energy_above_hull_meV_per_atom": 80, "magnetic_order": "none"}, "notes_on_the_results": {"notes": ["By the unsettled areas, the line of largest area, at 663 cm⁻¹ and of symmetry A1, has an efficiency of 33.6 × 10⁻⁹ per cm and steradian, and 12% of the area of all the transverse lines. Together, they have 288 × 10⁻⁹ per cm and steradian.", "The line at 599 cm⁻¹ is 97% as strong as the strongest, so a small error could make them change places.", "No strongest line or area counts as a value, since the structure is unstable as calculated.", "In the vibration at 663 cm⁻¹, with the largest move of an atom taken as 0.1 Å, the first-order changes of length include −0.02 to +0.11 Å for Ga–O (1.80 to 1.86 Å long, and changing most at 1.80), +0.02 Å for Zr–O (2.09 Å long) and −0.04 to +0.01 Å for Y–O (2.25 to 2.56 Å long, and changing most at 2.56).", "For the three strongest lines by the unsettled areas, the sites with at least 15% of the kinetic energy are: O1 (76%) in the A1 line at 663 cm⁻¹; O2 (86%) in the A1 line at 599 cm⁻¹; O2 (89%) in the E line at 444 cm⁻¹. An element's sites are numbered in the structure's order.", "An imaginary frequency means that in r²SCAN the crystal would distort along that vibration. Moving the atoms along the vibration at 46i cm⁻¹ would lower the space group to P3.", "An imaginary mode, A2 at 46i cm⁻¹, isn't Raman-active, and so isn't among the lines."]}, "run_times": {"this_property": ["r²SCAN DFPT Γ-point phonons, permittivity and Born charges with their ground state (23 atoms, 36 k-points, further k-points of its own for the field's response): 93 s on 16 vCPUs (Intel Xeon).", "r²SCAN DFPT Raman tensors and χ⁽²⁾ with their ground state (23 atoms, 12 k-points, 45-point k-mesh for the density and further k-points of its own for the field's response): 58 s on 16 vCPUs (AMD EPYC).", "Together these used 40 vCPU-minutes."]}}